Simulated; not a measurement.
{"formula": "EuSn2O2(OH)2", "space_group": "P2_1", "property": "magnetic ground state among collinear orders", "method": {"name": "r²SCAN+rVV10", "program": "dft", "known_error": "On compounds whose moments are Eu's in our tests, it told rightly whether a magnet has a net moment or is an antiferromagnet in 40 of 65, gave a net moment to 25 of the 51 antiferromagnets, and gave moments to all 6 that have no magnetic order. Its competing phases and elements may have used any of our builds. Put on one zero, their energies agreed within 0.13 meV per atom in nine of ten, but about one magnetic run in fifty ended in another state."}, "notes": ["The moments are spins alone, and a site's is that within a sphere whose radius is about 0.4 of its atom's shortest bond.", "The values with spin–orbit coupling rest on a further run, with no atom moved and the spins started along c. All the others leave it out.", "r²SCAN can make the volume of a compound of divalent Eu 5% too small."], "caution": "Some of these results are doubtful; see the notes after them.", "structure": {"cell": {"a": 6.813, "b": 5.589, "c": 7.189, "beta": 105.41}, "sites": [["Eu", "2a", 0.1568, 0, 0.423], ["Sn", "2a", 0.088, 0.0164, 0.8944], ["Sn", "2a", 0.3705, 0.5158, 0.8504], ["O", "2a", 0.1454, 0.7584, 0.7073], ["O", "2a", 0.1655, 0.2575, 0.7046], ["O", "2a", 0.2072, 0.549, 0.2992], ["O", "2a", 0.4906, 0.0399, 0.3703], ["H", "2a", 0.3043, 0.5375, 0.2224], ["H", "2a", 0.3983, 0.5303, 0.5099]], "relaxed_in": "r²SCAN+rVV10", "starting_structure": "a guess, made by putting other elements into another crystal's structure, and relaxing or resizing it with learned potentials"}, "values": {"magnetic_order": "antiferromagnetic", "kind_of_order_is_decided_in_this_method": false, "net_moment_μB_per_formula_unit": 0.0, "site_moments_μB": {"Eu": [6.56, -6.56]}, "with_spin_orbit": {"sizes_of_spin_moments_μB": {"Eu": 6.52}}, "without_it_on_the_same_k_points": {"sizes_of_spin_moments_μB": {"Eu": 6.55}}, "list_of_orders": [{"order": "the ground state's order (spins opposed in none of the Eu–Eu pairs at 3.85 Å, all at 5.31 Å and none at 6.52 Å)", "energy_meV_per_magnetic_atom": -1.4}, {"order": "spins opposed in none of the Eu–Eu pairs at 3.85 Å, all at 5.31 Å and all at 6.52 Å", "energy_meV_per_magnetic_atom": -1.0}, {"order": "spins opposed in all of the Eu–Eu pairs at 3.85 Å, none at 5.31 Å and all at 6.52 Å", "energy_meV_per_magnetic_atom": -0.2}, {"order": "spins opposed in half of the Eu–Eu pairs at 3.85 Å, half at 5.31 Å and half at 6.52 Å", "energy_meV_per_magnetic_atom": -0.1}, {"order": "parallel spins", "energy_meV_per_magnetic_atom": 0}]}, "ground_state": {"method": "r²SCAN+rVV10", "program": "dft", "energy_above_hull_meV_per_atom": 54}, "notes_on_the_results": {"notes": ["By their coarse meshes of k-points, the list's energies can be several meV off.", "The magnetic order is undecided, since the lowest states are too close to rank with confidence. One of them has a net moment of 6.9 μB per formula unit, and the values are for another. Spins are parallel out to 3.85 Å, and opposed in all of the Eu–Eu pairs at 5.31 Å and in none at 5.59 Å. The spins form alternating (102) layers, 2.8 Å apart.", "This is the lowest state found from 12 collinear starts. The list's distances and energies, per Eu, are from rougher runs with fewer k-points, on the structure relaxed from parallel spins. With the full k-points, and relaxed only where that promised a gain, this state lies 0.9 meV per Eu below parallel spins. Relaxing this order promised next to no gain, so its structure is the one to which the parallel start relaxed. The list leaves out further states, from +0.3 up.", "r²SCAN puts europium's filled 4f states too high, which often closes a gap. In that functional the crystal's electrons nearly fill whole bands, so the real one may well be a semiconductor.", "Spin–orbit coupling takes the ground state's density of states at the Fermi level from 0.42 to 0.65 per eV per atom. So large a change may come from a sharp peak, and is then unreliable.", "r²SCAN+rVV10 can choose the wrong magnetic order in a metal."]}}